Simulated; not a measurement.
{"formula": "Zr5Mn7", "space_group": "P-1", "property": "plasma frequency and Fermi velocity", "method": {"name": "r²SCAN", "program": "The DFT code and BoltzTraP2 26.3.1", "known_error": "In our tests on 28 metals, its plasma frequencies missed the measured ones by 13% in the median and were mostly too high, most of all in the magnets Fe and FeSn, at 1.7 and 2.6 times the measured."}, "notes": ["BoltzTraP2 interpolated the bands from 5986 irreducible k-points. The sums over the Fermi surface are at 300 K, without spin–orbit coupling. The plasma frequency is Drude's, unscreened. All electrons are taken to have one mean free path λ, which isn't calculated. Correlations that make electrons heavier are left out.", "These are the figures of the magnetic order that is given, and can change much with that order.", "The remaining notes are on the crystal's structure and ground state.", "A non-collinear magnetic order, of which none was calculated, may be lower.", "r²SCAN can give a metal moments that are too large, or that the real one lacks, and can choose the wrong order.", "r²SCAN's large moments on Mn made several metals' volumes over 5% too large in our tests."], "structure": {"cell": {"a": 5.267, "b": 5.303, "c": 8.7, "alpha": 89.6, "beta": 88.28, "gamma": 60.51}, "sites": [["Zr", "1a", 0, 0, 0], ["Zr", "2i", 0.3452, 0.3339, 0.9361], ["Zr", "2i", 0.3566, 0.3204, 0.564], ["Mn", "1b", 0, 0, 0.5], ["Mn", "2i", 0.1616, 0.6648, 0.2631], ["Mn", "2i", 0.166, 0.1898, 0.2577], ["Mn", "2i", 0.3435, 0.8259, 0.7404]], "relaxed_in": "r²SCAN", "starting_structure": "a guess, made by putting other elements into another crystal's structure, and relaxing or resizing it with learned potentials"}, "values": {"plasma_frequency_eV": 1.35, "rms_fermi_velocity_1e5_m_per_s": 1.18, "resistivity_times_mean_free_path_1e-16_ohm_m2": 34.2, "lowest_plasma_frequency_eV": 1.27, "highest_plasma_frequency_eV": 1.4, "resistivity_times_mean_free_path_along_best_axis_1e-16_ohm_m2": 31.8, "resistivity_times_mean_free_path_along_worst_axis_1e-16_ohm_m2": 38.0}, "ground_state": {"method": "r²SCAN", "program": "dft", "energy_above_hull_meV_per_atom": 47, "magnetic_order": "antiferromagnetic"}, "notes_on_the_results": {"notes": ["The plasma frequency is 1.40 eV at 13° from [1−1−1], 1.39 at 16° from the normal to the bc plane and 1.27 at 26° from b, with a root mean square of 1.35. On their own k-mesh, these sums have 0.88 states per eV and atom at the Fermi level.", "The resistivity times λ is 31.8 × 10⁻¹⁶ Ω m² at 10° from [1−1−1], 33.3 at 20° from the normal to the bc plane and 38.0 at 26° from b, with a harmonic mean of 34.2.", "The remaining notes are on the crystal's structure and ground state.", "The crystal's relaxation began in space group P-3m1 with 12 atoms in the primitive cell, and didn't keep that symmetry."]}, "run_times": {"this_property": ["r²SCAN single point with band energies, 40 runs (24 atoms, 288 k-points, spin-polarised): from 2.1 min (bands at 290 k-points) to 7.4 min (bands at 225 k-points) on 16 vCPUs, summing to 2.7 h.", "BoltzTraP2, band interpolation and Boltzmann transport, 4 runs (24 atoms, 28 bands): from 7 s (101 irreducible k-points) to 23 s (2,029 irreducible k-points) on 4 vCPUs (AMD EPYC), summing to 47 s.", "BoltzTraP2, band interpolation and Boltzmann transport (24 atoms, 28 bands, 5,986 irreducible k-points): 91 s on 32 vCPUs (AMD EPYC).", "Together these used 44 vCPU-hours."]}}